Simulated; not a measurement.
{"property": "how strain changes a point defect's energies", "host": "wurtzite AlN", "formula": "AlN", "defect": "Mg on a site of Al", "symbol": "Mg_Al", "method": "Plane-wave PAW DFT, in a supercell of 300 sites with one k-point at Γ, Gaussian smearing of 0.01 eV and no symmetry, at 0 K and without vibrations, dispersion or spin–orbit coupling. Each charge starts from its own lowest site, structure and spin, which a search of many sites, rebonded shapes and random moves had found in r²SCAN and HSE06, without strain and with an older build. HSE06 relaxed the atoms to 0.005 eV/Å without strain, and to 0.01 at each strain of the series. DD-r²SCAN and r²SCAN each moved the atoms again, without strain. Each method has its own lattice and elastic constants, and its cutoff's middle is 510 eV in HSE06, 570 eV in DD-r²SCAN and 570 eV in r²SCAN. DD-r²SCAN is a dielectric-dependent global hybrid on r²SCAN, whose 23.6% of exact exchange is the inverse of r²SCAN's optical permittivity. G₀W₀ gives only the slope of the host's gap, on r²SCAN's orbitals and lattice and among 6×6×2 k-points, and warned that its gap or screening isn't converged. Each relaxed cell was searched for lower electronic states, with an open shell's net spin held. A strained one starts from the unstrained structure and magnetic order, so another form may come lower under strain. Dipoles come from the stress less the perfect supercell's, averaged over the defect's own symmetry. Charged formation energies have Kumagai and Oba's correction, with r²SCAN's static permittivity and its slope in the strain. Their dipoles take the band edge's own slope, in place of the program's estimated offset.", "known_error": "Against measurements, and as a share of their mean size, HSE06 missed the volumes of 12 dopants in Si, Ge, GaAs and diamond by 20% on average, the pressure shifts of 16 levels in Si, Ge, GaAs and InP by 19%, and the traceless dipoles of 6 defects in Si and diamond by 26%, with every clear sign right. Most of those levels' shifts are largely the band's own. No other host was checked, and so no oxide or nitride.", "definitions": "Strain and stress are positive in tension. The conventional cell's a lies along x and its b in the plane of x and y, and tensors are listed as xx, yy, zz, yz, xz and xy. The elastic dipole is minus the formation energy's slope in the strain, with the atoms' chemical potentials fixed. The relaxation volume is that energy's slope in the pressure, where 1 Å³ is 6.24 meV/GPa. It's the crystal's change of volume at a fixed number of sites. An atom's listed neighbours are only its nearest, and may leave out bonds that are over about a tenth longer. A charged defect's values depend on where its electrons go, and have the Fermi level tied to the valence band's top unless they name the conduction band. Where a strain splits either edge, dipoles and slopes take its mean, while the series takes the highest valence state and the lowest conduction one. Under biaxial strain the crystal is a film on the named plane with a free face, and under uniaxial stress a bar along the named direction with free sides, both by linear elasticity. The values hold only for the printed form and its copies under the host's symmetry. Any form on an unlike site or along an unlike bond (basal instead of along c, or the reverse) wasn't strained, though it can lie close in energy and have slopes of the other sign.", "notes": [], "host_crystal": {"space_group": "P6_3mc", "a_b_c_Å": {"HSE06": [3.105, 3.105, 4.968], "DD-r²SCAN": [3.094, 3.094, 4.951], "r²SCAN": [3.107, 3.107, 4.979]}, "volume_per_atom_Å3": {"HSE06": 10.37, "DD-r²SCAN": 10.26, "r²SCAN": 10.41}, "bulk_modulus_GPa": {"HSE06": 212, "DD-r²SCAN": 220, "r²SCAN": 210}, "elastic_constants_in_HSE06_GPa": {"C11": 406, "C12": 140, "C13": 110, "C33": 381, "C44": 123, "C66": 133}, "band_gap_eV": {"HSE06": 5.62, "DD-r²SCAN": 6.79, "r²SCAN": 4.91}, "gap_under_pressure_meV_per_GPa": {"HSE06": 43.7, "DD-r²SCAN": 43.8, "r²SCAN": 42.1, "G₀W₀": 47.5}, "dipole_to_add_per_unit_charge_for_the_conduction_band_in_HSE06_eV": [12.2, 12.2, 4.4, 0.0, 0.0, 0.0]}, "states": [{"charge": 0, "net_spin_μB": 1, "structure_in_HSE06": {"point_group_within_0.04_Å": "3m", "in_words": "One Mg has 3 N at 1.98 Å and 1 N at 2.24 Å, and lies on a site of Al, which in the perfect crystal has 4 neighbours at a mean 1.89 Å. The largest moments, in μB, are 0.57 on N.", "nearest_atoms_Å": ["Mg 0.00 0.00 0.00", "N 1.67 -0.96 -0.47", "N -1.67 -0.96 -0.47", "N 0.00 1.93 -0.47", "N 0.00 0.00 2.24"]}, "Bader_charges_and_volumes_in_HSE06": "Mg +1.68 e and 5.0 Å³; the perfect host's Al +2.48 e and 3.7 Å³; the perfect host's N -2.48 e and 17.0 Å³", "elastic_dipole_eV": {"HSE06": [9.6, 9.6, 2.9, 0.0, 0.0, 0.0], "DD-r²SCAN": [10.0, 10.0, 3.3, 0.0, 0.0, 0.0], "r²SCAN": [9.4, 9.4, 0.9, 0.0, 0.0, 0.0]}, "relaxation_volume_Å3": {"HSE06": 5.4, "DD-r²SCAN": 5.4, "r²SCAN": 4.8}, "slopes_of_the_formation_energy": {"meV_per_%_of_biaxial_strain": {"(0 0 1)": {"HSE06": -176, "DD-r²SCAN": -182, "r²SCAN": -184}}, "meV_per_%_of_strain_under_uniaxial_stress": {"[1 0 0]": {"HSE06": -62, "DD-r²SCAN": -65, "r²SCAN": -66}}}}, {"charge": -1, "net_spin_μB": 0, "structure_in_HSE06": {"point_group_within_0.1_Å": "3m", "in_words": "One Mg has 4 N at 2.02 to 2.05 Å, and lies on a site of Al, which in the perfect crystal has 4 neighbours at a mean 1.89 Å.", "nearest_atoms_Å": ["Mg 0.00 0.00 0.00", "N 1.67 -0.96 -0.61", "N -1.67 -0.96 -0.61", "N 0.00 1.93 -0.61", "N 0.00 0.00 2.05"]}, "Bader_charges_and_volumes_in_HSE06": "Mg +1.68 e and 4.8 Å³", "elastic_dipole_eV": {"HSE06": [10.9, 10.9, -0.3, 0.0, 0.0, 0.0], "DD-r²SCAN": [11.2, 11.2, -0.3, 0.0, 0.0, 0.0], "r²SCAN": [10.6, 10.6, -0.6, 0.0, 0.0, 0.0]}, "relaxation_volume_Å3": {"HSE06": 5.0, "DD-r²SCAN": 5.0, "r²SCAN": 4.9}, "relaxation_volume_with_the_Fermi_level_at_the_conduction_band_Å3": {"HSE06": -2.0, "DD-r²SCAN": -2.1, "r²SCAN": -1.9}, "slopes_of_the_formation_energy": {"meV_per_%_of_biaxial_strain": {"(0 0 1)": {"HSE06": -219, "DD-r²SCAN": -225, "r²SCAN": -216}}, "meV_per_%_of_strain_under_uniaxial_stress": {"[1 0 0]": {"HSE06": -78, "DD-r²SCAN": -80, "r²SCAN": -77}}}}], "levels": [{"transition": "(0/-1)", "above_the_valence_band_eV": {"HSE06": 0.68, "DD-r²SCAN": 1.16, "r²SCAN": 0.33}, "growth_of_its_distance_from_the_valence_band_meV_per_GPa": {"HSE06": -2, "DD-r²SCAN": -3, "r²SCAN": 1}, "growth_of_its_distance_from_the_conduction_band_meV_per_GPa": {"HSE06": 46, "DD-r²SCAN": 47, "r²SCAN": 41}}], "agreement_of_the_methods": "Each of the defect's volumes and slopes has 3 methods. Of the 8 that aren't close to zero, they agree on every sign, and their range is a median 5% of the largest size.", "series_in_HSE06": {"hydrostatic_pressure": {"volume_change_%": [-1.5, 0.0, 1.5], "pressure_GPa": [3.27, 0.0, -3.08], "band_gap_eV": [5.761, 5.623, 5.485], "charge_0": {"change_in_formation_energy_meV": [106, 0, -107], "mean_distance_from_Mg_to_its_3_nearest_N_Å": [1.974, 1.984, 1.994]}, "charge_-1": {"change_in_formation_energy_meV": [98, 0, -100], "mean_distance_from_Mg_to_its_4_nearest_N_Å": [2.015, 2.027, 2.04]}, "(0/-1)_above_the_valence_band_eV": [0.669, 0.677, 0.684]}, "biaxial_strain_on_(0 0 1)": {"strain_%": [-2.0, -1.0, 0.0, 1.0, 2.0], "stress_GPa": [-10.51, -5.05, 0.0, 4.65, 8.92], "volume_change_per_unit_strain": 1.42, "band_gap_eV": [6.014, 5.84, 5.623, 5.405, 5.189], "rise_of_the_valence_top_beyond_its_mean_slope_meV": [28, -2, 0, -4, -15], "charge_0": {"change_in_formation_energy_meV": [344, 174, 0, -177, -355], "mean_distance_from_Mg_to_its_3_nearest_N_Å": [1.96, 1.971, 1.984, 1.999, 2.013]}, "charge_-1": {"change_in_formation_energy_meV": [400, 219, 0, -217, -431], "mean_distance_from_Mg_to_its_4_nearest_N_Å": [2.002, 2.014, 2.027, 2.041, 2.055]}, "(0/-1)_above_the_valence_band_eV": [0.732, 0.721, 0.677, 0.636, 0.6]}, "uniaxial_stress_along_[1 0 0]": {"strain_%": [-1.0, 0.0, 1.0], "stress_GPa": [-3.53, 0.0, 3.35], "volume_change_per_unit_strain": 0.51, "band_gap_eV": [5.698, 5.623, 5.544], "charge_0": {"change_in_formation_energy_meV": [61, 0, -64], "mean_distance_from_Mg_to_its_3_nearest_N_Å": [1.98, 1.984, 1.989]}, "charge_-1": {"change_in_formation_energy_meV": [76, 0, -79], "mean_distance_from_Mg_to_its_4_nearest_N_Å": [2.023, 2.027, 2.032]}, "(0/-1)_above_the_valence_band_eV": [0.692, 0.677, 0.662]}}, "run_times": ["HSE06 relaxation and search for lower states of the perfect supercell, in the DFT code (300 atoms): 30 s on one H100.", "HSE06 relaxation and search for lower states, in the DFT code, 2 runs (300 atoms): 32 to 36 s each on one H200.", "HSE06 relaxations and searches for lower states under strain of the perfect supercell, in the DFT code, 3 runs (300 atoms): 50 to 97 s each on one H200.", "HSE06 relaxations and searches for lower states under strain, in the DFT code, 2 runs (300 atoms): 189 to 206 s each on one H200.", "DD-r²SCAN relaxation and search for lower states of the perfect supercell, in the DFT code (300 atoms): 43 s on one H200.", "DD-r²SCAN relaxation and search for lower states, in the DFT code (300 atoms): 52 s on one H100.", "DD-r²SCAN relaxation and search for lower states, in the DFT code (300 atoms): 46 s on one H200.", "r²SCAN relaxation and search for lower states of the perfect supercell, in the DFT code (300 atoms): 66 s on 16 vCPUs (AMD EPYC).", "r²SCAN relaxation and search for lower states, in the DFT code, 2 runs (300 atoms): 77 to 124 s each on 16 vCPUs (AMD EPYC)."]}